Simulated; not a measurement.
{"series": "Ordered monolayers: R = ethyl; bare Ni(111); 4.81 molecules per nm²", "what_changes": "the head", "about": "These values are gathered from the members' own records, and the series may have further members that aren't given here. A pair of members is compared in the methods that have both. The methods disagree on it if two put it in opposite orders, each by more than any stated margin, and it's otherwise too close to tell if one is within that margin. Signs are counted likewise. A percentage is null where the mean size is within the margin. Agreement between methods doesn't show that they're right.", "quantities": [{"quantity": "the energy of the equation, per molecule, in eV", "methods_and_checks": ["Plane-wave PAW DFT in VASP 6.6.1, at 0 K with no vibrations. rev-vdW-DF2 relaxed the structures, and r²SCAN+rVV10, optB88-vdW and BEEF-vdW are single points on those. These calculations missed our marks against measured monolayers, as their changes of work function are off by 69 to 87%, mostly too negative, and their energies are unchecked. A second, harder search of 55 random layers found a packing over 0.1 eV lower for 3 of them, by up to 0.3 eV (16%). It moved their changes of work function, which depend strongly on the packing, by about 0.14 eV (12%) on average, and by up to 1.6 eV."], "members": [{"member": "R–COOH → RCOO* + ½ H₂", "rev-vdW-DF2": -1.0, "r²SCAN+rVV10": -1.31, "optB88-vdW": -1.18, "BEEF-vdW": -0.71}, {"member": "R–PO(OH)₂ → RPO₃H* + ½ H₂", "rev-vdW-DF2": -1.58, "r²SCAN+rVV10": -1.99, "optB88-vdW": -1.79, "BEEF-vdW": -1.09}, {"member": "R–SH → RS* + ½ H₂", "rev-vdW-DF2": -1.75, "r²SCAN+rVV10": -1.93, "optB88-vdW": -1.74, "BEEF-vdW": -1.21}], "agreement": {"margin": 0.1, "all methods": {"on_each_member's_sign": {"agree": 3, "disagree": 0}, "on_each_pair's_order": {"agree": 2, "disagree": 0, "too_close_to_tell": 1}}, "r²SCAN+rVV10 against rev-vdW-DF2": {"on_each_member's_sign": {"agree": 3, "disagree": 0}, "on_each_pair's_order": {"agree": 2, "disagree": 0, "too_close_to_tell": 1}, "mean_difference": -0.3, "mean_absolute_difference_as_percent_of_the_mean_size": 20.8, "mean_absolute_difference_in_changes_between_members_as_percent_of_their_mean_size": 30.7}, "optB88-vdW against rev-vdW-DF2": {"on_each_member's_sign": {"agree": 3, "disagree": 0}, "on_each_pair's_order": {"agree": 2, "disagree": 0, "too_close_to_tell": 1}, "mean_difference": -0.127, "mean_absolute_difference_as_percent_of_the_mean_size": 9.2, "mean_absolute_difference_in_changes_between_members_as_percent_of_their_mean_size": 29.3}, "BEEF-vdW against rev-vdW-DF2": {"on_each_member's_sign": {"agree": 3, "disagree": 0}, "on_each_pair's_order": {"agree": 3, "disagree": 0}, "mean_difference": 0.44, "mean_absolute_difference_as_percent_of_the_mean_size": 30.5, "mean_absolute_difference_in_changes_between_members_as_percent_of_their_mean_size": 33.3}}}, {"quantity": "the change of work function, in eV", "methods_and_checks": ["Plane-wave PAW DFT in VASP 6.6.1, at 0 K with no vibrations. rev-vdW-DF2 relaxed the structures, and r²SCAN+rVV10, optB88-vdW and BEEF-vdW are single points on those. These calculations missed our marks against measured monolayers, as their changes of work function are off by 69 to 87%, mostly too negative, and their energies are unchecked. A second, harder search of 55 random layers found a packing over 0.1 eV lower for 3 of them, by up to 0.3 eV (16%). It moved their changes of work function, which depend strongly on the packing, by about 0.14 eV (12%) on average, and by up to 1.6 eV."], "members": [{"member": "R–COOH → RCOO* + ½ H₂", "rev-vdW-DF2": -1.54, "r²SCAN+rVV10": -1.41, "optB88-vdW": -1.49, "BEEF-vdW": -1.34}, {"member": "R–PO(OH)₂ → RPO₃H* + ½ H₂", "rev-vdW-DF2": -1.29, "r²SCAN+rVV10": -1.19, "optB88-vdW": -1.24, "BEEF-vdW": -1.11}, {"member": "R–SH → RS* + ½ H₂", "rev-vdW-DF2": -2.07, "r²SCAN+rVV10": -2.0, "optB88-vdW": -2.02, "BEEF-vdW": -1.87}], "agreement": {"margin": 0.3, "all methods": {"on_each_member's_sign": {"agree": 3, "disagree": 0}, "on_each_pair's_order": {"agree": 2, "disagree": 0, "too_close_to_tell": 1}}, "r²SCAN+rVV10 against rev-vdW-DF2": {"on_each_member's_sign": {"agree": 3, "disagree": 0}, "on_each_pair's_order": {"agree": 2, "disagree": 0, "too_close_to_tell": 1}, "mean_difference": 0.1, "mean_absolute_difference_as_percent_of_the_mean_size": 6.1, "mean_absolute_difference_in_changes_between_members_as_percent_of_their_mean_size": 7.7}, "optB88-vdW against rev-vdW-DF2": {"on_each_member's_sign": {"agree": 3, "disagree": 0}, "on_each_pair's_order": {"agree": 2, "disagree": 0, "too_close_to_tell": 1}, "mean_difference": 0.05, "mean_absolute_difference_as_percent_of_the_mean_size": 3.1, "mean_absolute_difference_in_changes_between_members_as_percent_of_their_mean_size": 0.0}, "BEEF-vdW against rev-vdW-DF2": {"on_each_member's_sign": {"agree": 3, "disagree": 0}, "on_each_pair's_order": {"agree": 2, "disagree": 0, "too_close_to_tell": 1}, "mean_difference": 0.193, "mean_absolute_difference_as_percent_of_the_mean_size": 11.8, "mean_absolute_difference_in_changes_between_members_as_percent_of_their_mean_size": 2.6}}}]}